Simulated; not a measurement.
{"formula": "Mg(AsF6)2", "space_group": "P-1", "property": "dielectric response", "method": {"name": "r²SCAN perturbation theory for the field, and r²SCAN+rVV10 finite displacements for the vibrations, at 0 K", "program": "dft", "known_error": "In our tests against measurements, in r²SCAN, electronic permittivities of main-group and closed-shell compounds were typically 4% too high (65 crystals), and static ones under 20 were 4% off (85, mostly measured at room temperature)."}, "notes": ["The indices and the reflectance, at normal incidence, hold well below the gap and above the vibrations, and the polarisability is by Clausius and Mossotti's relation. A single permittivity is a mean over directions, and the single index and the reflectance follow from the mean electronic permittivity. The principal indices are listed lowest first, and the birefringence is their spread.", "Tensors have x along a and y in the plane of a and b, and a Born tensor is that of the atom at its site's listed position, with a row for each direction of the field. An element's sites are numbered in the structure's order.", "The listed frequencies are harmonic, at Γ and transverse, with each degenerate set given once. Stability away from Γ wasn't calculated.", "The remaining notes are on the crystal's structure and ground state.", "The gap of a halide in r²SCAN+rVV10 is typically 25 to 35% too narrow, by our tests."], "structure": {"cell": {"a": 4.818, "b": 5.165, "c": 8.346, "alpha": 74.37, "beta": 89.49, "gamma": 62.41}, "sites": [["Mg", "1a", 0, 0, 0], ["As", "2i", 0.2638, 0.5054, 0.7395], ["F", "2i", 0.0197, 0.2743, 0.427], ["F", "2i", 0.0168, 0.7229, 0.8689], ["F", "2i", 0.0825, 0.2668, 0.8056], ["F", "2i", 0.4407, 0.7292, 0.7091], ["F", "2i", 0.4651, 0.7361, 0.0679], ["F", "2i", 0.4865, 0.7393, 0.3595]], "relaxed_in": "r²SCAN+rVV10", "starting_structure": "a guess, made by putting other elements into another crystal's structure, and relaxing or resizing it with learned potentials"}, "values": {"static_permittivity": 4.0, "electronic_permittivity": 2.05, "ionic_permittivity": 1.94, "refractive_index": 1.43, "principal_refractive_indices": [1.432, 1.433, 1.434], "birefringence": 0.002, "reflectance_below_the_gap": 0.032, "electronic_polarisability_Å3_per_formula_unit": 10.9, "static_permittivity_tensor": [[4.03, -0.03, 0.04], [-0.03, 4.17, -0.05], [0.04, -0.05, 3.79]], "electronic_permittivity_tensor": [[2.06, 0, 0], [0, 2.05, 0], [0, 0, 2.05]], "born_charges_e": [{"site": "Mg", "mean": 2.24, "tensor": [[2.21, -0.07, -0.23], [0.06, 2.37, -0.05], [0.21, -0.04, 2.13]]}, {"site": "As", "mean": 3.97, "tensor": [[3.99, 0.02, 0.05], [-0.02, 3.89, 0.03], [-0.09, 0.03, 4.01]]}, {"site": "F1", "mean": -0.72, "tensor": [[-0.68, 0.08, -0.19], [0.08, -0.6, 0.11], [-0.19, 0.12, -0.89]]}, {"site": "F2", "mean": -0.96, "tensor": [[-0.71, 0.15, 0.14], [0.11, -1.24, -0.45], [0.1, -0.45, -0.93]]}, {"site": "F3", "mean": -0.96, "tensor": [[-1.21, -0.38, 0.36], [-0.37, -0.85, 0.23], [0.3, 0.21, -0.84]]}, {"site": "F4", "mean": -0.74, "tensor": [[-0.9, -0.21, 0.02], [-0.2, -0.73, 0], [0.05, 0.03, -0.59]]}, {"site": "F5", "mean": -0.96, "tensor": [[-0.96, 0.23, -0.33], [0.22, -0.8, 0.25], [-0.36, 0.27, -1.12]]}, {"site": "F6", "mean": -0.74, "tensor": [[-0.65, 0.14, 0.06], [0.15, -0.86, -0.16], [0.09, -0.19, -0.71]]}], "infrared_active_frequencies_cm-1": [98, 108, 117, 233, 236, 245, 290, 301, 320, 351, 355, 367, 401, 407, 418, 523, 535, 621, 732, 738, 753], "permittivity_that_each_adds": [0.04, 0.02, 0.02, 0.04, 0.04, 0.13, 0.24, 0.26, 0.27, 0.14, 0.06, 0.05, 0.02, 0.12, 0.07, 0.07, 0.06, 0.12, 0.07, 0.06, 0.05], "other_optical_frequencies_cm-1": [85, 96, 105, 131, 140, 172, 245, 260, 265, 357, 365, 371, 376, 387, 415, 499, 510, 657, 729, 741, 775], "highest_polar_longitudinal_frequency_cm-1": 794}, "ground_state": {"method": "r²SCAN+rVV10", "program": "dft", "energy_above_hull_meV_per_atom": 0, "magnetic_order": "none"}, "notes_on_the_results": {"notes": ["Light that passes straight through the layers has indices of 1.433 and 1.434, which differ by 0.001.", "For a field straight across the layers the static permittivity is 3.79. Of the 1.94 that the ions add to the mean permittivity, 0.27 comes from the vibration at 320 cm⁻¹ (kinetic energy 59% F, 31% Mg and 10% As), 0.26 from that at 301 cm⁻¹ (49% F and 42% Mg) and 0.24 from that at 290 cm⁻¹ (52% Mg and 42% F). The lowest vibration that adds 0.1 or more is at 245 cm⁻¹ (80% F and 20% Mg), and adds 0.13. The polar vibrations' mean frequency, weighted by what each adds and taken over inverse squares, is 338 cm⁻¹. That leaves out those under 233 cm⁻¹, which together add only 0.08.", "The lowest optical vibration's kinetic energy is 66% F and 34% As, and the highest one's 76% F and 24% As.", "The structure's symmetry forbids piezoelectricity."]}, "run_times": {"this_property": ["r²SCAN+rVV10 finite-difference Γ-point phonons with their ground state (15 atoms, 60 k-points): 83 s on 16 vCPUs (AMD EPYC).", "r²SCAN DFPT permittivity and Born charges with their ground state (15 atoms, 60 k-points, further k-points of its own for the field's response): 15 s on 16 vCPUs (AMD EPYC).", "Together these used 26 vCPU-minutes."]}}